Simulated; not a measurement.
{"formula": "InHf2(PO4)3", "space_group": "R-3c", "property": "phonon spectrum", "method": {"name": "harmonic phonons by finite displacements in r²SCAN", "program": "The DFT code for the forces and phonopy 4.13 for the interpolation, with our own scripts for the force constants and sums", "known_error": "In our tests of r²SCAN on insulators without moments, the highest optical frequency at Γ, without any longitudinal shift, was typically 1.3% from the measured one (91 crystals) and the entropy at 298 K 1.2% (62), with nine in ten within about 6 and 4%, but one soft polar mode was 30% too low."}, "notes": ["The force constants are from frozen waves at 4 distinct wavevectors, on a superlattice that is at least 17 Å across.", "The LO–TO splitting is from Born charges and ε∞ found by perturbation theory with r²SCAN.", "The optical frequencies at Γ are without the shift of the longitudinal modes.", "The sums over the modes are given whether or not the crystal survives to each temperature, and leave out anharmonicity and thermal expansion.", "An instability between the calculated wavevectors could be missed, as could a weak one to a uniform strain.", "The Debye temperature is that of a Debye spectrum with the same mean frequency, and can lie far from the usual one, which rests on the sound waves.", "The dispersion's lines are in the reciprocal axes of the conventional cell, and run from Γ up to the wave that doubles the primitive cell. A point with * is interpolated, which is least sure for the lowest branches, and can make a real mode imaginary. At ζ = 0 the longitudinal modes have their shift for that direction. Only the lowest and the highest modes are listed, and … stands for the rest.", "Wavevectors q are in the reciprocal axes of the conventional cell.", "The values leave out spin–orbit coupling.", "The remaining notes are on the crystal's structure and ground state.", "The gap in r²SCAN is typically 20 to 30% too narrow, by our tests."], "structure": {"cell": {"a": 8.69, "c": 24.248}, "sites": [["In", "6b", 0, 0, 0], ["Hf", "12c", 0, 0, 0.1508], ["P", "18e", 0.2855, 0, 0.25], ["O", "36f", 0.0262, 0.2, 0.9014], ["O", "36f", 0.0508, 0.2125, 0.2001]], "relaxed_in": "r²SCAN", "starting_structure": "a guess, made by putting other elements into another crystal's structure, and relaxing or resizing it with learned potentials"}, "values": {"has_imaginary_modes": false, "highest_frequency_cm-1": 1226, "optical_frequencies_at_gamma_cm-1": [33, 33, 39, 39, 43, 43, 53, 71, 71, 103, 104, 104, 107, 107, 118, 118, 130, 132, 132, 135, 141, 145, 146, 149, 149, 165, 165, 186, 191, 191, 203, 203, 206, 214, 214, 214, 222, 224, 224, 274, 284, 284, 285, 290, 290, 293, 296, 296, 307, 307, 366, 375, 375, 395, 395, 403, 406, 406, 418, 428, 428, 434, 436, 547, 547, 549, 550, 550, 554, 554, 563, 568, 573, 573, 574, 625, 626, 626, 627, 627, 646, 1012, 1012, 1020, 1020, 1020, 1020, 1026, 1026, 1027, 1030, 1038, 1038, 1039, 1044, 1044, 1057, 1059, 1059, 1060, 1060, 1087, 1190, 1199, 1222], "highest_longitudinal_frequency_at_gamma_cm-1": 1226, "frequencies_at_zone_boundary_cm-1": {"q = (0, 1/2, 1)": [30, 30, 31, 34, 38, 56, 58, 59, 64, 77, 80, 80, 81, 86, 88, 92, 99, 106, 106, 112, 114, 129, 136, 138, 142, 145, 157, 179, 181, 186, 187, 188, 191, 192, 198, 202, 205, 211, 218, 223, 224, 228, 276, 285, 287, 289, 291, 293, 296, 297, 318, 322, 329, 333, 384, 384, 386, 391, 400, 405, 419, 423, 423, 430, 432, 436, 547, 548, 552, 554, 555, 556, 559, 563, 566, 569, 571, 572, 623, 624, 627, 629, 640, 647, 1013, 1014, 1018, 1020, 1021, 1022, 1024, 1024, 1028, 1030, 1037, 1043, 1044, 1045, 1054, 1061, 1062, 1065, 1066, 1069, 1166, 1201, 1204, 1216], "q = (1/2, 0, 1/2)": [31, 31, 34, 34, 43, 43, 51, 51, 74, 74, 79, 79, 87, 87, 102, 102, 111, 111, 124, 124, 133, 133, 143, 143, 150, 150, 153, 153, 168, 168, 177, 177, 188, 188, 198, 198, 212, 212, 214, 214, 228, 228, 281, 281, 289, 289, 294, 294, 300, 300, 324, 324, 332, 332, 381, 381, 393, 393, 403, 403, 419, 419, 427, 427, 434, 434, 547, 547, 554, 554, 555, 555, 559, 559, 569, 569, 573, 573, 625, 625, 627, 627, 642, 642, 1015, 1015, 1017, 1017, 1020, 1020, 1024, 1024, 1032, 1032, 1041, 1041, 1044, 1044, 1061, 1061, 1062, 1062, 1069, 1069, 1185, 1185, 1209, 1209], "q = (0, 0, 3/2)": [32, 32, 32, 32, 52, 52, 63, 63, 83, 83, 83, 83, 90, 90, 90, 90, 121, 121, 123, 123, 123, 123, 129, 129, 151, 151, 151, 151, 164, 164, 176, 176, 199, 199, 199, 199, 216, 216, 216, 216, 229, 229, 285, 285, 288, 288, 288, 288, 301, 301, 301, 301, 379, 379, 385, 385, 385, 385, 413, 413, 418, 418, 418, 418, 433, 433, 551, 551, 551, 551, 557, 557, 563, 563, 563, 563, 571, 571, 626, 626, 626, 626, 641, 641, 1016, 1016, 1016, 1016, 1020, 1020, 1020, 1020, 1024, 1024, 1044, 1044, 1044, 1044, 1059, 1059, 1059, 1059, 1072, 1072, 1182, 1182, 1216, 1216]}, "dispersion_cm-1": {"(ζ, 0, 0)": {"ζ = 0": [0, 0, 0, 33, 34, 39, 43, 43, 45, 53, 71, 71, 103, 104, 104, 107, 107, 118, 118, 130, 132, "…", 1087, 1173, 1190, 1199, 1222], "ζ = 3/4*": [30, 31, 33, 34, 44, 52, 59, 60, 72, 74, 75, 82, 85, 90, 99, "…", 1076, 1166, 1200, 1206, 1217], "ζ = 3/2": [30, 30, 31, 34, 38, 56, 58, 59, 64, 77, 80, 80, 81, 86, 88, "…", 1069, 1166, 1201, 1204, 1216]}, "(ζ, ζ, 0)": {"ζ = 0": [0, 0, 0, 33, 34, 39, 43, 43, 45, 53, 71, 71, 103, 104, 104, 107, 107, 118, 118, 130, 132, "…", 1087, 1173, 1190, 1199, 1222], "ζ = 1/3*": [28, 31, 32, 35, 36, 50, 52, 53, 62, 69, 75, 81, 86, 88, 95, "…", 1068, 1177, 1195, 1199, 1215], "ζ = 1/2": [30, 30, 31, 34, 38, 56, 58, 59, 64, 77, 80, 80, 81, 86, 88, "…", 1069, 1166, 1201, 1204, 1216]}, "(0, 0, ζ)": {"ζ = 0": [0, 0, 0, 33, 33, 39, 39, 43, 53, 71, 71, 82, 103, 104, 104, 107, 107, 118, 118, 132, 132, 132, 135, 145, "…", 1087, 1127, 1199, 1222, 1226], "ζ = 3/4*": [30, 30, 34, 34, 35, 49, 49, 57, 61, 74, 79, 79, 92, 92, 93, 113, 113, 118, 118, 124, 125, 125, 132, "…", 1081, 1146, 1205, 1212, 1224], "ζ = 3/2": [32, 32, 32, 32, 52, 52, 63, 63, 83, 83, 83, 83, 90, 90, 90, 90, 121, 121, 123, 123, 123, 123, 129, 129, 151, 151, 151, 151, 164, 164, 176, 176, 199, 199, 199, 199, 216, 216, 216, 216, 229, 229, 285, 285, "…", 1044, 1044, 1044, 1044, 1059, 1059, 1059, 1059, 1072, 1072, 1182, 1182, 1216, 1216]}}, "density_of_states": {"bin_width_cm-1": 100, "percent_of_modes": [14, 18, 14, 8, 7, 11, 6, 0, 0, 0, 19, 2, 2]}, "mean_frequency_cm-1": 463, "mean_frequency_by_element_cm-1": {"In": 44, "Hf": 163, "P": 658, "O": 499}, "debye_temperature_of_the_mean_frequency_K": 888, "widest_gap_cm-1": 365, "branch_groups": [{"branches": 42, "range_cm-1": [0, 236], "kinetic_energy_percent": {"O": 53, "Hf": 25, "In": 14}}, {"branches": 24, "range_cm-1": [274, 436], "kinetic_energy_percent": {"O": 89}}, {"branches": 12, "range_cm-1": [545, 574], "kinetic_energy_percent": {"O": 59, "P": 39}}, {"branches": 6, "range_cm-1": [623, 647], "kinetic_energy_percent": {"O": 66, "P": 33}}, {"branches": 14, "range_cm-1": [1012, 1046], "kinetic_energy_percent": {"O": 64, "P": 36}}, {"branches": 6, "range_cm-1": [1054, 1087], "kinetic_energy_percent": {"O": 94}}, {"branches": 4, "range_cm-1": [1127, 1226], "kinetic_energy_percent": {"O": 67, "P": 33}}], "zero_point_energy_meV_per_atom": 86.1, "vibrational_free_energy_meV_per_atom": {"50 K": 86, "100 K": 83, "200 K": 72, "298 K": 54, "600 K": -33, "1000 K": -200}, "vibrational_entropy_J_per_K_mol_atoms": {"50 K": 2.8, "100 K": 7.0, "200 K": 14.4, "298 K": 20.5, "600 K": 34.1, "1000 K": 45.7}, "isochoric_heat_capacity_J_per_K_mol_atoms": {"50 K": 4.2, "100 K": 8.2, "200 K": 13.5, "298 K": 16.8, "600 K": 21.7, "1000 K": 23.6}, "isochoric_specific_heat_at_298_K_J_per_g_K": 0.399, "mean_on_site_force_constant_N_per_m": {"In": 22, "Hf": 407, "P": 1015, "O": 352}, "rms_displacement_along_one_axis_at_298_K_Å": {"In": 0.216, "Hf": 0.065, "P": 0.072, "O": 0.117}, "rms_displacement_along_one_axis_at_0_K_Å": {"In": 0.063, "Hf": 0.028, "P": 0.039, "O": 0.064}, "rms_displacement_by_axis_at_298_K_Å": {"In": {"c": 0.168, "perpendicular to c": 0.236}, "Hf": {"c": 0.062, "perpendicular to c": 0.067}, "P": {"c": 0.071, "perpendicular to c": 0.073}, "O": {"c": 0.113, "perpendicular to c": 0.119}}}, "ground_state": {"method": "r²SCAN", "program": "dft", "energy_above_hull_meV_per_atom": 0, "magnetic_order": "none"}, "notes_on_the_results": {"notes": ["The zone's boundary is listed only where a wave doubles the cell. The softest mode there has 95% of its kinetic energy on In, and moves the atoms mostly perpendicular to c. In moves furthest."]}, "run_times": {"this_property": ["r²SCAN single point (36 atoms, 32 k-points): 27 s on 4 vCPUs (AMD EPYC).", "r²SCAN single point, 85 runs: from 14 s (36 atoms, 32 k-points) to 71 s (72 atoms, 16 k-points) on 16 vCPUs, summing to 49 min.", "r²SCAN DFPT permittivity and Born charges with their ground state (36 atoms, 25 k-points, further k-points of its own for the field's response): 25 s on 16 vCPUs (AMD EPYC).", "phonopy, phonon spectrum and thermal properties from given force constants (36 atoms): 11 s on 4 vCPUs (AMD EPYC).", "phonopy, phonon density of states from given force constants (36 atoms): 5 s on 4 vCPUs (AMD EPYC).", "phonopy, phonon dispersion from given force constants (36 atoms): 2 s on 4 vCPUs (AMD EPYC).", "Together these used 13 vCPU-hours."]}}